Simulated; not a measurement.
{"series": "Solutes and the host's own atoms diffusing along the coincidence interface of W(110) with N-terminated TiN(111)", "what_changes": "the moving element", "about": "These values are gathered from the members' own records, and the series may have further members that aren't given here. A pair of members is compared in the methods that have both. The methods disagree on it if two put it in opposite orders, each by more than any stated margin, and it's otherwise too close to tell if one is within that margin. Signs are counted likewise. A percentage is null where the mean size is within the margin. Agreement between methods doesn't show that they're right.", "quantities": [{"quantity": "activation energy in the easiest direction, in eV", "methods_and_checks": ["r²SCAN forms and saddles in the DFT code, from a learned potential's search, with the other methods as single points on those structures, scaled to their own lattices. They're at 0 K, with one defect in a small periodic cell. Each activation energy counts from the lowest state in its own cell, so an interface that binds the mover can have a higher one than the crystal and still carry more. H, B, C, N and O were made to travel only as interstitials. Guests weren't tried inside the liner or cap. This sort missed its lab check, of activation energies along wires' interfaces. Differences between liners or caps were off by 0.39 eV, or 128% of their measured size. Real liners and caps are often amorphous, and ours are crystals."], "members": [{"member": "H", "r²SCAN": 0.66, "PBEsol": 0.75, "RPBE": 0.63}, {"member": "B", "r²SCAN": 2.9, "PBEsol": 2.73, "RPBE": 2.66}, {"member": "C", "r²SCAN": 3.03, "PBEsol": 3.23, "RPBE": 2.86}, {"member": "N", "r²SCAN": 2.33, "PBEsol": 2.54, "RPBE": 2.12}, {"member": "O", "r²SCAN": 1.85, "PBEsol": 1.87, "RPBE": 1.83}, {"member": "F", "note": "For F as an interstitial, at the interface: the host can rebuild around it into a structure that is 0.31 eV lower in r²SCAN, at the relaxations' settings. That was set aside, so its forms here are only metastable, and a route through rebuilt ones might have a lower top.", "r²SCAN": 3.14, "PBEsol": 2.93, "RPBE": 3.23}, {"member": "Si", "r²SCAN": 3.13, "PBEsol": 3.92, "RPBE": 2.94}, {"member": "Cl", "r²SCAN": 3.01, "PBEsol": 3.55, "RPBE": 2.83}, {"member": "W's own atoms", "note": "For the W interstitial, at the interface: in this narrow cell it can travel through its periodic image, by a closed row of displaced atoms or by leaving a part of itself behind, which is no lone defect's route. Such forms, and the hops whose proposed paths do so, were set aside, though one such form lies 0.38 eV lower in r²SCAN, at the relaxations' settings. ", "r²SCAN": 3.23, "PBEsol": 3.71, "RPBE": 2.99}], "agreement": {"margin": 0.05, "all methods": {"on_each_member's_sign": {"agree": 9, "disagree": 0}, "on_each_pair's_order": {"agree": 30, "disagree": 5, "too_close_to_tell": 1}}, "PBEsol against r²SCAN": {"on_each_member's_sign": {"agree": 9, "disagree": 0}, "on_each_pair's_order": {"agree": 31, "disagree": 3, "too_close_to_tell": 2}, "mean_difference": 0.217, "mean_absolute_difference_as_percent_of_the_mean_size": 11.6, "mean_absolute_difference_in_changes_between_members_as_percent_of_their_mean_size": 45.2}, "RPBE against r²SCAN": {"on_each_member's_sign": {"agree": 9, "disagree": 0}, "on_each_pair's_order": {"agree": 32, "disagree": 1, "too_close_to_tell": 3}, "mean_difference": -0.132, "mean_absolute_difference_as_percent_of_the_mean_size": 5.9, "mean_absolute_difference_in_changes_between_members_as_percent_of_their_mean_size": 14.9}}}, {"quantity": "segregation energy of the lowest state, in eV (negative where it's bound)", "methods_and_checks": ["r²SCAN forms and saddles in the DFT code, from a learned potential's search, with the other methods as single points on those structures, scaled to their own lattices. They're at 0 K, with one defect in a small periodic cell. Each activation energy counts from the lowest state in its own cell, so an interface that binds the mover can have a higher one than the crystal and still carry more. H, B, C, N and O were made to travel only as interstitials. Guests weren't tried inside the liner or cap. This sort missed its lab check, of activation energies along wires' interfaces. Differences between liners or caps were off by 0.39 eV, or 128% of their measured size. Real liners and caps are often amorphous, and ours are crystals."], "members": [{"member": "H", "r²SCAN": -0.68, "PBEsol": -0.76, "RPBE": -0.65}, {"member": "B", "r²SCAN": -2.08, "PBEsol": -1.93, "RPBE": -1.84}, {"member": "C", "r²SCAN": -2.17, "PBEsol": -2.02, "RPBE": -1.9}, {"member": "N", "r²SCAN": -2.35, "PBEsol": -2.14, "RPBE": -2.03}, {"member": "O", "r²SCAN": -2.77, "PBEsol": -2.32, "RPBE": -2.54}, {"member": "F", "note": "For F as an interstitial, at the interface: the host can rebuild around it into a structure that is 0.31 eV lower in r²SCAN, at the relaxations' settings. That was set aside, so its forms here are only metastable, and a route through rebuilt ones might have a lower top.", "r²SCAN": -3.82, "PBEsol": -3.24, "RPBE": -3.53}, {"member": "Si", "r²SCAN": -0.44, "PBEsol": -0.39, "RPBE": -0.4}, {"member": "Cl", "r²SCAN": -2.69, "PBEsol": -1.89, "RPBE": -2.3}], "agreement": {"margin": 0.05, "all methods": {"on_each_member's_sign": {"agree": 8, "disagree": 0}, "on_each_pair's_order": {"agree": 25, "disagree": 2, "too_close_to_tell": 1}}, "PBEsol against r²SCAN": {"on_each_member's_sign": {"agree": 8, "disagree": 0}, "on_each_pair's_order": {"agree": 25, "disagree": 2, "too_close_to_tell": 1}, "mean_difference": 0.289, "mean_absolute_difference_as_percent_of_the_mean_size": 14.5, "mean_absolute_difference_in_changes_between_members_as_percent_of_their_mean_size": 27.0}, "RPBE against r²SCAN": {"on_each_member's_sign": {"agree": 8, "disagree": 0}, "on_each_pair's_order": {"agree": 28, "disagree": 0}, "mean_difference": 0.226, "mean_absolute_difference_as_percent_of_the_mean_size": 10.6, "mean_absolute_difference_in_changes_between_members_as_percent_of_their_mean_size": 11.4}}}, {"quantity": "activation energy in the easiest direction less the perfect crystal's, in eV", "methods_and_checks": ["r²SCAN forms and saddles in the DFT code, from a learned potential's search, with the other methods as single points on those structures, scaled to their own lattices. They're at 0 K, with one defect in a small periodic cell. Each activation energy counts from the lowest state in its own cell, so an interface that binds the mover can have a higher one than the crystal and still carry more. H, B, C, N and O were made to travel only as interstitials. Guests weren't tried inside the liner or cap. This sort missed its lab check, of activation energies along wires' interfaces. Differences between liners or caps were off by 0.39 eV, or 128% of their measured size. Real liners and caps are often amorphous, and ours are crystals."], "members": [{"member": "H", "r²SCAN": 0.45, "PBEsol": 0.54, "RPBE": 0.43}, {"member": "B", "r²SCAN": 1.2, "PBEsol": 1.13, "RPBE": 1.1}, {"member": "C", "r²SCAN": 1.42, "PBEsol": 1.67, "RPBE": 1.38}, {"member": "N", "r²SCAN": 1.51, "PBEsol": 1.78, "RPBE": 1.45}, {"member": "O", "r²SCAN": 1.69, "PBEsol": 1.66, "RPBE": 1.62}, {"member": "F", "note": "For F as an interstitial, at the interface: the host can rebuild around it into a structure that is 0.31 eV lower in r²SCAN, at the relaxations' settings. That was set aside, so its forms here are only metastable, and a route through rebuilt ones might have a lower top.", "r²SCAN": 2.19, "PBEsol": 1.89, "RPBE": 2.09}, {"member": "Si", "r²SCAN": -2.12, "PBEsol": -1.07, "RPBE": -1.75}, {"member": "Cl", "r²SCAN": -0.97, "PBEsol": -0.48, "RPBE": -1.04}, {"member": "W's own atoms", "note": "For the W interstitial, at the interface: in this narrow cell it can travel through its periodic image, by a closed row of displaced atoms or by leaving a part of itself behind, which is no lone defect's route. Such forms, and the hops whose proposed paths do so, were set aside, though one such form lies 0.38 eV lower in r²SCAN, at the relaxations' settings. ", "r²SCAN": -2.25, "PBEsol": -1.44, "RPBE": -1.88}], "agreement": {"margin": 0.05, "all methods": {"on_each_member's_sign": {"agree": 9, "disagree": 0}, "on_each_pair's_order": {"agree": 34, "disagree": 1, "too_close_to_tell": 1}}, "PBEsol against r²SCAN": {"on_each_member's_sign": {"agree": 9, "disagree": 0}, "on_each_pair's_order": {"agree": 34, "disagree": 1, "too_close_to_tell": 1}, "mean_difference": 0.284, "mean_absolute_difference_as_percent_of_the_mean_size": 24.3, "mean_absolute_difference_in_changes_between_members_as_percent_of_their_mean_size": 26.4}, "RPBE against r²SCAN": {"on_each_member's_sign": {"agree": 9, "disagree": 0}, "on_each_pair's_order": {"agree": 36, "disagree": 0}, "mean_difference": 0.0311, "mean_absolute_difference_as_percent_of_the_mean_size": 8.7, "mean_absolute_difference_in_changes_between_members_as_percent_of_their_mean_size": 9.7}}}, {"quantity": "activation energy of that mover's dilute flux in the easiest direction less the perfect crystal's, in eV (with the segregation energy counted)", "methods_and_checks": ["r²SCAN forms and saddles in the DFT code, from a learned potential's search, with the other methods as single points on those structures, scaled to their own lattices. They're at 0 K, with one defect in a small periodic cell. Each activation energy counts from the lowest state in its own cell, so an interface that binds the mover can have a higher one than the crystal and still carry more. H, B, C, N and O were made to travel only as interstitials. Guests weren't tried inside the liner or cap. This sort missed its lab check, of activation energies along wires' interfaces. Differences between liners or caps were off by 0.39 eV, or 128% of their measured size. Real liners and caps are often amorphous, and ours are crystals."], "members": [{"member": "H", "r²SCAN": -0.24, "PBEsol": -0.22, "RPBE": -0.22}, {"member": "B", "r²SCAN": -0.88, "PBEsol": -0.8, "RPBE": -0.74}, {"member": "C", "r²SCAN": -0.75, "PBEsol": -0.35, "RPBE": -0.52}, {"member": "N", "r²SCAN": -0.84, "PBEsol": -0.36, "RPBE": -0.59}, {"member": "O", "r²SCAN": -1.09, "PBEsol": -0.66, "RPBE": -0.92}, {"member": "F", "note": "For F as an interstitial, at the interface: the host can rebuild around it into a structure that is 0.31 eV lower in r²SCAN, at the relaxations' settings. That was set aside, so its forms here are only metastable, and a route through rebuilt ones might have a lower top.", "r²SCAN": -1.63, "PBEsol": -1.34, "RPBE": -1.44}, {"member": "Si", "r²SCAN": -2.56, "PBEsol": -1.45, "RPBE": -2.15}, {"member": "Cl", "r²SCAN": -3.66, "PBEsol": -2.37, "RPBE": -3.34}], "agreement": {"margin": 0.05, "all methods": {"on_each_member's_sign": {"agree": 8, "disagree": 0}, "on_each_pair's_order": {"agree": 25, "disagree": 1, "too_close_to_tell": 2}}, "PBEsol against r²SCAN": {"on_each_member's_sign": {"agree": 8, "disagree": 0}, "on_each_pair's_order": {"agree": 25, "disagree": 1, "too_close_to_tell": 2}, "mean_difference": 0.512, "mean_absolute_difference_as_percent_of_the_mean_size": 35.2, "mean_absolute_difference_in_changes_between_members_as_percent_of_their_mean_size": 41.2}, "RPBE against r²SCAN": {"on_each_member's_sign": {"agree": 8, "disagree": 0}, "on_each_pair's_order": {"agree": 27, "disagree": 0, "too_close_to_tell": 1}, "mean_difference": 0.216, "mean_absolute_difference_as_percent_of_the_mean_size": 14.8, "mean_absolute_difference_in_changes_between_members_as_percent_of_their_mean_size": 11.0}}}]}